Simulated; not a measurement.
{"material": "P-4m2 InGaSb₂(100) [zincblende (110)] on Fd-3m ZnAl₂O₄(110)", "family": "junctions of semiconductors and insulators", "design": {"substrate": "ZnAl2O4", "film": "InGaSb2", "fit": 1}, "method": "One abrupt interface between two stoichiometric slabs in vacuum, at 0 K, with the film strained to the substrate. Indices are on the axes of each space group's standard setting. Each crystal was relaxed beforehand in r²SCAN+rVV10 in VASP. The learned potential PET-MAD ranked its faces and endings, and with D3 chose the arrangement, and but for magnetic metals and some other magnets set the film's thinning and inner displacements and each slab's far face, which DFT holds as they are. r²SCAN+rVV10 in our DFT code (PAW, 480 eV, dipole correction) relaxed up to 6 Å on each side of the interface, and the same atoms of each slab alone, for up to three pairs of endings. The values are those of the pair with the highest work of separation less the cost of its two cuts, which is the potential's less what the bare slabs gain in DFT. Band edges are those of the unstrained bulk crystals in HSE06, plus any spin–orbit shift from r²SCAN in VASP, lined up by the atoms' potentials in each slab's middle, and followed to the interface along any field there.", "check_against_measurements": {"summary": "The valence offsets were compared with published measurements on 103 pairs, whatever face was measured, and the conduction offsets on 40, many of them derived from measured gaps. They were 0.91 and 0.93 eV off (root mean square). Half of the valence offsets were within 0.38 eV, but 19 missed by over 1 eV, and the worst by 3.9 eV. Sorted afterwards, those with a face that is said to be made neutral by a partly filled plane, or with a warning of a field, did no better than predicting no change, and those with a gap of over 6 eV were about 1.2 eV off. The work and the dipole are unchecked. About a fifth of the library was added after this comparison: most of its magnets, ordered alloys and semimetals, every crystal of over 24 atoms, and those with Pr, Nd or a noble gas.", "properties": {"valence offset": {"bar": "missed, with a mean error in a change of 0.92 eV, against a bar of 0.35 and 1.76 for predicting no change", "least_change_taken_as_resolved": "0.95 eV"}, "conduction offset": {"bar": "missed, with a mean error in a change of 0.70 eV, against a bar of 0.35 and 1.42 for predicting no change", "least_change_taken_as_resolved": "0.95 eV"}}}, "known_limit": "Our DFT code often warns that a k-mesh, which is shifted off Γ, lacks the crystal's symmetry. For 107 bulk crystals with that warning, the HSE06 gaps were within 0.1 eV of VASP's. Its effect on the slabs is untested.", "warnings": ["Under this face, InGaSb₂'s ordered cell has planes with unlike shares of In and Ga, where a random alloy's are alike. So its bare levels and the values belong to this ordering and ending, and needn't be the alloy's.", "InGaSb₂ is a small ordered cell, which stands for a crystal whose mixed atoms are usually disordered. Its gap and band edges may differ from a random one's by a few tenths of an eV.", "Nothing tests how far the two crystals would react in time, or whether this interface could be grown. Other faces, endings or oxygen contents can give very different values."], "caution": "Some of these results are doubtful; see the notes after them.", "substrate": {"formula": "ZnAl2O4", "space_group": "Fd-3m", "lattice_lengths_A": [8.061, 8.061, 8.061], "face": "(110)", "cells_in_the_ending": 1, "outer_planes_before_relaxing": "AlO, O at 0.3 Å, Zn₂Al₂O₄ at 1.6 Å, Al₂O₂ at 2.9 Å (the cut goes through a plane of Al₂O₂, and leaves it partly filled, with AlO)", "on_the_relaxed_bare_face": "each element's outermost atom lies at a depth of 0.0 Å for O, 0.5 Å for Al and 1.3 Å for Zn", "hse06_gap_eV": 6.04, "r2scan_rvv10_gap_without_spin_orbit_coupling_eV": 4.76, "spin_orbit_coupling_included": true, "bare_ionisation_energy_eV": 8.57, "bare_electron_affinity_eV": 2.53}, "film": {"formula": "InGaSb2", "space_group": "P-4m2", "lattice_lengths_A": [4.445, 4.445, 6.388], "face": "(100)", "cells_in_the_ending": 1, "outer_planes_before_relaxing": "GaSb, InSb at 2.2 Å", "on_the_relaxed_bare_face": "each element's outermost atom lies at a depth of 0.0 Å for Sb, 0.8 Å for Ga and 2.3 Å for In", "note": "The lattice lengths are the unstrained crystal's, and the bare levels the strained film's.", "hse06_gap_eV": 0.11, "r2scan_rvv10_gap_without_spin_orbit_coupling_eV": 0.06, "spin_orbit_coupling_included": true, "bare_ionisation_energy_eV": 4.67, "bare_electron_affinity_eV": 4.56}, "fit": "3 cells of InGaSb₂(100) on 2 of ZnAl₂O₄(110), with [011] along [001], in 91.9 Å² and 256 atoms; the film is strained by +4.7% and +3.0% in the plane and −2.1% along its normal", "values": {"valence_offset_eV": 3.48, "conduction_offset_eV": -2.45, "work_of_separation_J_per_m2": 0.81, "shortest_distance_across_A": 1.88, "interface_dipole_eV": -0.41, "alignment": "straddling (type I), with the lower conduction edge in InGaSb₂ and the higher valence edge in InGaSb₂"}, "standard_errors": {}, "definitions": {"valence_offset_eV": "The film's valence edge less the substrate's.", "conduction_offset_eV": "The film's conduction edge less the substrate's.", "work_of_separation_J_per_m2": "The energy to part the interface into two relaxed slabs, with the film still strained.", "shortest_distance_across_A": "The shortest distance between an atom of the substrate and one of the film.", "interface_dipole_eV": "How far joining raises the film's levels against the substrate's, from where a common vacuum level puts them."}, "search": ["the learned potential PET-MAD, with D3's dispersion, relaxed 32 placings of 2 pairs of endings, and has a work of separation of 0.66 J/m² for this one", "ZnAl₂O₄ ends, before relaxing and in one cell of its face, in AlO, O at 0.3 Å, Zn₂Al₂O₄ at 1.6 Å, Al₂O₂ at 2.9 Å (the cut goes through a plane of Al₂O₂, and leaves it partly filled, with AlO)", "InGaSb₂ ends, before relaxing and in one cell of its face, in GaSb, InSb at 2.2 Å", "InGaSb₂'s indices are on its ordered cell's axes, and its (100) is the (110) face of its parent zincblende"], "other_endings": ["in the same DFT with InGaSb₂ ending in InSb, GaSb at 2.2 Å, which ranks 0.24 J/m² behind: valence offset +3.45 eV, conduction offset −2.48 eV, dipole −0.56 eV and work of separation 0.56 J/m², with a bare ionisation energy of 4.56 eV for InGaSb₂ and Sb–O nearest across (its joined cell's furthest atom, of In, moved 1.72 Å; less sure, for a rearranged joined cell)"], "bonding": "shortest distance across 1.88 Å (Ga–O, the film's atom first); contacts within 1.17 times their covalent radii and 0.7 Å of both atoms' shortest: Ga–O 3.3 per nm² at 1.88–2.03 Å, Sb–Zn 2.2 per nm² at 2.67–2.71 Å, Sb–Al 1.1 per nm² at 2.71 Å", "structure": {"cell_A": [[0.0, 8.061, 0.0], [-11.4, 0.0, 0.0], [0.0, 0.0, 56.0]], "symbols": "O Al O Zn Zn Al Al O O O O O O Al Al O O Zn Zn Al Al O O O O O O Al Al O O Zn Zn Al Al O O O O O O Al Al O O Zn Zn Al Al O O O O O O Al Al O O Zn Zn Al Al O O O O O O Al Al O O Zn Zn Al Al O O O O O O Al Al O O Zn Zn Al Al O O O O O Al O O Al O Zn Zn Al Al O O O O O O Al Al O O Zn Zn Al Al O O O O O O Al Al O O Zn Zn Al Al O O O O O O Al Al O O Zn Zn Al Al O O O O O O Al Al O O Zn Zn Al Al O O O O O O Al Al O O Zn Zn Al Al O O O O O O Al Al O O Zn Zn Al Al O O O O O Al O In Sb Ga Sb In Sb Ga Sb In Sb Ga Sb In Sb Ga Sb In Sb Ga Sb In Sb Ga Sb In Sb Ga Sb In Sb Ga Sb In Sb Ga Sb In Sb Ga Sb In Sb Ga Sb In Sb Ga Sb In Sb Ga Sb In Sb Ga Sb In Sb Ga Sb", "substrate_atoms": 196, "positions_from_the_learned_potential_A": [[-2.83, 4.61, 7.27], [-2.85, 3.01, 7.8], [-2.85, 1.2, 7.75], [-2.85, 5.99, 8.58], [-5.7, 3.91, 9.16], [-4.13, 0.88, 9.1], [-1.57, 0.88, 9.1], [-1.53, 2.83, 9.04], [-1.37, 7.19, 9.03], [-4.17, 2.83, 9.03], [-4.33, 7.19, 9.03], [-2.85, 1.16, 10.38], [-5.7, 0.92, 10.09], [-5.7, 7.0, 10.23], [-2.85, 3.04, 10.5], [-2.85, 4.9, 10.53], [-5.7, 5.15, 10.53], [-5.7, 1.97, 11.8], [-2.85, 7.97, 11.88], [-1.44, 5.07, 11.81], [-4.26, 5.07, 11.81], [-4.46, 6.94, 11.81], [-4.14, 3.13, 11.84], [-1.24, 6.94, 11.81], [-1.56, 3.14, 11.84], [-5.7, 5.15, 13.08], [-2.85, 4.92, 13.08], [-2.85, 3.02, 13.24], [-5.7, 7.05, 13.24], [-5.7, 0.89, 13.4], [-2.85, 1.12, 13.4], [-2.85, 6.05, 14.66], [-5.7, 4.03, 14.66], [-4.28, 1.01, 14.66], [-1.42, 1.01, 14.66], [-1.59, 2.91, 14.66], [-1.26, 7.17, 14.66], [-4.11, 2.91, 14.66], [-4.44, 7.17, 14.66], [-2.85, 1.12, 15.93], [-5.7, 0.89, 15.93], [-5.7, 7.05, 16.09], [-2.85, 3.02, 16.09], [-2.85, 4.92, 16.25], [-5.7, 5.15, 16.25], [-5.7, 2.02, 17.51], [-2.85, 0.0, 17.51], [-1.42, 5.04, 17.51], [-4.28, 5.04, 17.51], [-4.44, 6.94, 17.51], [-4.11, 3.14, 17.51], [-1.26, 6.94, 17.51], [-1.59, 3.14, 17.51], [-5.7, 5.15, 18.78], [-2.85, 4.92, 18.78], [-2.85, 3.02, 18.94], [-5.7, 7.05, 18.94], [-5.7, 0.89, 19.1], [-2.85, 1.12, 19.1], [-2.85, 6.05, 20.36], [-5.7, 4.03, 20.36], [-4.28, 1.01, 20.36], [-1.42, 1.01, 20.36], [-1.59, 2.91, 20.36], [-1.26, 7.17, 20.36], [-4.11, 2.91, 20.36], [-4.44, 7.17, 20.36], [-2.85, 1.12, 21.63], [-5.7, 0.89, 21.63], [-5.7, 7.05, 21.79], [-2.85, 3.02, 21.79], [-2.85, 4.92, 21.95], [-5.7, 5.15, 21.95], [-5.69, 2.0, 23.21], [-2.84, 7.95, 23.08], [-1.41, 5.04, 23.2], [-4.28, 5.04, 23.21], [-4.46, 6.92, 23.25], [-4.13, 3.14, 23.17], [-1.24, 6.91, 23.23], [-1.57, 3.14, 23.15], [-5.71, 5.13, 24.55], [-2.84, 4.89, 24.49], [-2.83, 2.98, 24.5], [-5.72, 7.01, 24.77], [-5.69, 0.97, 24.93], [-2.85, 1.07, 24.61], [-2.86, 6.2, 25.88], [-5.63, 4.05, 26.18], [-4.12, 0.94, 25.9], [-1.52, 0.89, 25.91], [-1.54, 2.76, 25.8], [-1.3, 7.18, 25.99], [-4.06, 2.88, 25.91], [-4.41, 7.22, 26.04], [-2.86, 1.15, 27.22], [-2.7, 2.97, 27.24], [-1.39, 4.15, 27.81], [-8.53, 4.61, 7.27], [-8.55, 3.01, 7.8], [-8.55, 1.2, 7.75], [-8.55, 5.99, 8.58], [-0.0, 3.91, 9.16], [-9.83, 0.88, 9.1], [-7.27, 0.88, 9.1], [-7.23, 2.83, 9.04], [-7.07, 7.19, 9.03], [-9.87, 2.83, 9.03], [-10.03, 7.19, 9.03], [-8.55, 1.16, 10.38], [-11.4, 0.92, 10.09], [-11.4, 7.0, 10.23], [-8.55, 3.04, 10.5], [-8.55, 4.9, 10.53], [-11.4, 5.15, 10.53], [-0.0, 1.97, 11.8], [-8.55, 7.97, 11.88], [-7.14, 5.07, 11.81], [-9.96, 5.07, 11.81], [-10.16, 6.94, 11.81], [-9.84, 3.13, 11.84], [-6.94, 6.94, 11.81], [-7.26, 3.14, 11.84], [0.0, 5.15, 13.08], [-8.55, 4.92, 13.08], [-8.55, 3.02, 13.24], [0.0, 7.05, 13.24], [0.0, 0.89, 13.4], [-8.55, 1.12, 13.4], [-8.55, 6.05, 14.66], [0.0, 4.03, 14.66], [-9.98, 1.01, 14.66], [-7.12, 1.01, 14.66], [-7.29, 2.91, 14.66], [-6.96, 7.17, 14.66], [-9.81, 2.91, 14.66], [-10.14, 7.17, 14.66], [-8.55, 1.12, 15.93], [0.0, 0.89, 15.93], [0.0, 7.05, 16.09], [-8.55, 3.02, 16.09], [-8.55, 4.92, 16.25], [0.0, 5.15, 16.25], [0.0, 2.02, 17.51], [-8.55, 0.0, 17.51], [-7.12, 5.04, 17.51], [-9.98, 5.04, 17.51], [-10.14, 6.94, 17.51], [-9.81, 3.14, 17.51], [-6.96, 6.94, 17.51], [-7.29, 3.14, 17.51], [0.0, 5.15, 18.78], [-8.55, 4.92, 18.78], [-8.55, 3.02, 18.94], [0.0, 7.05, 18.94], [0.0, 0.89, 19.1], [-8.55, 1.12, 19.1], [-8.55, 6.05, 20.36], [0.0, 4.03, 20.36], [-9.98, 1.01, 20.36], [-7.12, 1.01, 20.36], [-7.29, 2.91, 20.36], [-6.96, 7.17, 20.36], [-9.81, 2.91, 20.36], [-10.14, 7.17, 20.36], [-8.55, 1.12, 21.63], [0.0, 0.89, 21.63], [0.0, 7.05, 21.79], [-8.55, 3.02, 21.79], [-8.55, 4.92, 21.95], [0.0, 5.15, 21.95], [-0.01, 1.99, 23.21], [-8.56, 8.01, 23.16], [-7.12, 5.05, 23.22], [-9.98, 5.05, 23.21], [-10.14, 6.93, 23.24], [-9.83, 3.14, 23.21], [-6.95, 6.94, 23.25], [-7.28, 3.14, 23.19], [-11.38, 5.12, 24.55], [-8.55, 4.92, 24.5], [-8.55, 3.05, 24.55], [-11.35, 7.0, 24.76], [-11.38, 0.91, 24.86], [-8.59, 1.18, 24.74], [-8.54, 6.08, 26.09], [-0.14, 4.05, 26.16], [-9.95, 0.98, 25.98], [-7.23, 0.96, 25.91], [-7.25, 2.91, 25.96], [-7.05, 7.26, 26.03], [-9.87, 2.91, 26.12], [-10.02, 7.26, 26.04], [-8.39, 1.3, 27.42], [-8.47, 3.14, 27.24], [-8.5, 4.83, 27.7], [-9.24, 4.55, 47.99], [-8.15, 2.05, 48.73], [-8.95, 0.91, 46.45], [-7.9, 6.44, 46.41], [-8.98, 4.91, 44.24], [-8.06, 2.18, 44.23], [-8.98, 0.89, 42.06], [-7.93, 6.39, 42.06], [-8.98, 4.91, 39.88], [-8.06, 2.18, 39.88], [-8.98, 0.89, 37.71], [-7.93, 6.39, 37.7], [-8.98, 4.91, 35.53], [-8.06, 2.18, 35.53], [-9.02, 0.84, 33.41], [-7.86, 6.4, 33.38], [-9.05, 4.68, 31.5], [-8.07, 2.02, 31.22], [-9.01, 0.56, 29.16], [-8.05, 6.11, 29.29], [-1.64, 7.24, 47.99], [-0.55, 4.74, 48.73], [-1.35, 3.6, 46.45], [-0.3, 1.06, 46.41], [-1.38, 7.59, 44.24], [-0.46, 4.87, 44.23], [-1.38, 3.57, 42.06], [-0.33, 1.02, 42.06], [-1.38, 7.59, 39.88], [-0.46, 4.87, 39.88], [-1.38, 3.57, 37.71], [-0.33, 1.02, 37.7], [-1.38, 7.59, 35.53], [-0.46, 4.87, 35.53], [-1.41, 3.52, 33.43], [-0.36, 0.99, 33.29], [-1.31, 7.73, 30.95], [-0.45, 5.0, 31.39], [-0.61, 3.46, 29.34], [-0.14, 0.95, 28.69], [-5.44, 1.86, 47.99], [-4.35, 7.43, 48.73], [-5.15, 6.29, 46.45], [-4.1, 3.75, 46.41], [-5.18, 2.22, 44.24], [-4.26, 7.56, 44.23], [-5.18, 6.26, 42.06], [-4.13, 3.7, 42.06], [-5.18, 2.22, 39.88], [-4.26, 7.56, 39.88], [-5.18, 6.26, 37.71], [-4.13, 3.7, 37.7], [-5.18, 2.22, 35.53], [-4.26, 7.56, 35.53], [-5.1, 6.28, 33.34], [-4.14, 3.71, 33.3], [-5.27, 2.31, 31.12], [-4.19, 7.7, 31.16], [-5.42, 6.11, 29.52], [-4.82, 3.78, 28.72]], "relaxed_positions_A": [[-2.83, 4.61, 7.27], [-2.85, 3.01, 7.8], [-2.85, 1.2, 7.75], [-2.85, 5.99, 8.58], [-5.7, 3.91, 9.16], [-4.13, 0.88, 9.1], [-1.57, 0.88, 9.1], [-1.53, 2.83, 9.04], [-1.37, 7.19, 9.03], [-4.17, 2.83, 9.03], [-4.33, 7.19, 9.03], [-2.85, 1.16, 10.38], [-5.7, 0.92, 10.09], [-5.7, 7.0, 10.23], [-2.85, 3.04, 10.5], [-2.85, 4.9, 10.53], [-5.7, 5.15, 10.53], [-5.7, 1.97, 11.8], [-2.85, 7.97, 11.88], [-1.44, 5.07, 11.81], [-4.26, 5.07, 11.81], [-4.46, 6.94, 11.81], [-4.14, 3.13, 11.84], [-1.24, 6.94, 11.81], [-1.56, 3.14, 11.84], [-5.7, 5.15, 13.08], [-2.85, 4.92, 13.08], [-2.85, 3.02, 13.24], [-5.7, 7.05, 13.24], [-5.7, 0.89, 13.4], [-2.85, 1.12, 13.4], [-2.85, 6.05, 14.66], [-5.7, 4.03, 14.66], [-4.28, 1.01, 14.66], [-1.42, 1.01, 14.66], [-1.59, 2.91, 14.66], [-1.26, 7.17, 14.66], [-4.11, 2.91, 14.66], [-4.44, 7.17, 14.66], [-2.85, 1.12, 15.93], [-5.7, 0.89, 15.93], [-5.7, 7.05, 16.09], [-2.85, 3.02, 16.09], [-2.85, 4.92, 16.25], [-5.7, 5.15, 16.25], [-5.7, 2.02, 17.51], [-2.85, 0.0, 17.51], [-1.42, 5.04, 17.51], [-4.28, 5.04, 17.51], [-4.44, 6.94, 17.51], [-4.11, 3.14, 17.51], [-1.26, 6.94, 17.51], [-1.59, 3.14, 17.51], [-5.7, 5.15, 18.78], [-2.85, 4.92, 18.78], [-2.85, 3.02, 18.94], [-5.7, 7.05, 18.94], [-5.7, 0.89, 19.1], [-2.85, 1.12, 19.1], [-2.85, 6.05, 20.36], [-5.7, 4.03, 20.36], [-4.28, 1.01, 20.36], [-1.42, 1.01, 20.36], [-1.59, 2.91, 20.36], [-1.26, 7.17, 20.36], [-4.11, 2.91, 20.36], [-4.44, 7.17, 20.36], [-2.85, 1.12, 21.63], [-5.7, 0.89, 21.63], [-5.7, 7.05, 21.79], [-2.85, 3.02, 21.79], [-2.85, 4.92, 21.95], [-5.7, 5.15, 21.95], [-5.7, 2.01, 23.23], [-2.84, 7.96, 23.11], [-1.41, 5.04, 23.2], [-4.29, 5.03, 23.23], [-4.47, 6.93, 23.25], [-4.13, 3.14, 23.17], [-1.25, 6.91, 23.2], [-1.58, 3.14, 23.14], [-5.71, 5.12, 24.57], [-2.84, 4.9, 24.48], [-2.84, 2.98, 24.53], [-5.71, 7.02, 24.77], [-5.7, 1.05, 24.97], [-2.87, 1.07, 24.63], [-2.89, 6.18, 25.92], [-5.67, 4.02, 26.24], [-4.12, 0.98, 25.94], [-1.51, 0.88, 25.93], [-1.52, 2.75, 25.78], [-1.32, 7.16, 25.96], [-4.04, 2.91, 25.95], [-4.42, 7.26, 26.05], [-2.83, 1.17, 27.25], [-2.61, 2.99, 27.27], [-1.25, 4.11, 27.8], [-8.53, 4.61, 7.27], [-8.55, 3.01, 7.8], [-8.55, 1.2, 7.75], [-8.55, 5.99, 8.58], [-0.0, 3.91, 9.16], [-9.83, 0.88, 9.1], [-7.27, 0.88, 9.1], [-7.23, 2.83, 9.04], [-7.07, 7.19, 9.03], [-9.87, 2.83, 9.03], [-10.03, 7.19, 9.03], [-8.55, 1.16, 10.38], [-11.4, 0.92, 10.09], [-11.4, 7.0, 10.23], [-8.55, 3.04, 10.5], [-8.55, 4.9, 10.53], [-11.4, 5.15, 10.53], [-0.0, 1.97, 11.8], [-8.55, 7.97, 11.88], [-7.14, 5.07, 11.81], [-9.96, 5.07, 11.81], [-10.16, 6.94, 11.81], [-9.84, 3.13, 11.84], [-6.94, 6.94, 11.81], [-7.26, 3.14, 11.84], [0.0, 5.15, 13.08], [-8.55, 4.92, 13.08], [-8.55, 3.02, 13.24], [0.0, 7.05, 13.24], [0.0, 0.89, 13.4], [-8.55, 1.12, 13.4], [-8.55, 6.05, 14.66], [0.0, 4.03, 14.66], [-9.98, 1.01, 14.66], [-7.12, 1.01, 14.66], [-7.29, 2.91, 14.66], [-6.96, 7.17, 14.66], [-9.81, 2.91, 14.66], [-10.14, 7.17, 14.66], [-8.55, 1.12, 15.93], [0.0, 0.89, 15.93], [0.0, 7.05, 16.09], [-8.55, 3.02, 16.09], [-8.55, 4.92, 16.25], [0.0, 5.15, 16.25], [0.0, 2.02, 17.51], [-8.55, 0.0, 17.51], [-7.12, 5.04, 17.51], [-9.98, 5.04, 17.51], [-10.14, 6.94, 17.51], [-9.81, 3.14, 17.51], [-6.96, 6.94, 17.51], [-7.29, 3.14, 17.51], [0.0, 5.15, 18.78], [-8.55, 4.92, 18.78], [-8.55, 3.02, 18.94], [0.0, 7.05, 18.94], [0.0, 0.89, 19.1], [-8.55, 1.12, 19.1], [-8.55, 6.05, 20.36], [0.0, 4.03, 20.36], [-9.98, 1.01, 20.36], [-7.12, 1.01, 20.36], [-7.29, 2.91, 20.36], [-6.96, 7.17, 20.36], [-9.81, 2.91, 20.36], [-10.14, 7.17, 20.36], [-8.55, 1.12, 21.63], [0.0, 0.89, 21.63], [0.0, 7.05, 21.79], [-8.55, 3.02, 21.79], [-8.55, 4.92, 21.95], [0.0, 5.15, 21.95], [-0.01, 2.01, 23.23], [-8.56, 8.0, 23.18], [-7.12, 5.06, 23.25], [-9.98, 5.05, 23.22], [-10.14, 6.92, 23.2], [-9.83, 3.15, 23.18], [-6.95, 6.94, 23.23], [-7.29, 3.15, 23.23], [-11.4, 5.11, 24.51], [-8.56, 4.94, 24.53], [-8.6, 3.08, 24.58], [-11.38, 6.98, 24.73], [-11.41, 0.86, 24.82], [-8.57, 1.2, 24.7], [-8.51, 6.1, 26.19], [-0.13, 4.07, 26.15], [-9.96, 0.91, 25.92], [-7.26, 1.0, 25.92], [-7.38, 2.97, 26.13], [-7.05, 7.32, 25.95], [-9.94, 2.86, 25.94], [-10.03, 7.2, 25.94], [-8.56, 1.18, 27.33], [-8.79, 2.99, 27.31], [-9.73, 3.79, 28.48], [-9.11, 4.6, 47.9], [-8.03, 2.1, 48.63], [-8.83, 0.96, 46.36], [-7.78, 6.49, 46.31], [-8.86, 4.96, 44.14], [-7.94, 2.23, 44.14], [-8.86, 0.94, 41.96], [-7.81, 6.44, 41.96], [-8.86, 4.96, 39.79], [-7.94, 2.23, 39.79], [-8.86, 0.94, 37.61], [-7.81, 6.44, 37.61], [-8.86, 4.96, 35.43], [-7.94, 2.23, 35.43], [-8.87, 0.88, 33.3], [-7.78, 6.41, 33.25], [-8.83, 4.84, 31.12], [-7.99, 2.1, 31.11], [-8.98, 0.47, 29.18], [-7.89, 6.19, 28.83], [-1.51, 7.29, 47.9], [-0.43, 4.79, 48.63], [-1.23, 3.65, 46.36], [-0.18, 1.12, 46.31], [-1.26, 7.65, 44.14], [-0.34, 4.92, 44.14], [-1.26, 3.63, 41.96], [-0.21, 1.07, 41.96], [-1.26, 7.65, 39.79], [-0.34, 4.92, 39.79], [-1.26, 3.63, 37.61], [-0.21, 1.07, 37.61], [-1.26, 7.65, 35.43], [-0.34, 4.92, 35.43], [-1.25, 3.57, 33.3], [-0.24, 1.01, 33.2], [-1.24, 7.61, 30.95], [-0.26, 4.94, 31.26], [-0.07, 3.45, 29.11], [-0.13, 0.83, 28.72], [-5.31, 1.91, 47.9], [-4.23, 7.48, 48.63], [-5.03, 6.34, 46.36], [-3.98, 3.8, 46.31], [-5.06, 2.27, 44.14], [-4.14, 7.61, 44.14], [-5.06, 6.31, 41.96], [-4.01, 3.76, 41.96], [-5.06, 2.27, 39.79], [-4.14, 7.61, 39.79], [-5.06, 6.31, 37.61], [-4.01, 3.76, 37.61], [-5.06, 2.27, 35.43], [-4.14, 7.61, 35.43], [-5.06, 6.35, 33.28], [-4.01, 3.79, 33.23], [-5.19, 2.4, 31.05], [-4.09, 7.8, 31.17], [-5.36, 6.35, 29.43], [-4.67, 3.98, 28.72]], "largest_force_eV_per_A": 0.061}, "notes_on_the_results": {"warnings": ["ZnAl₂O₄'s bare levels, and so the dipole, are those of its partly filled plane, and may be far from a real surface's. So may the line-up, where the crystals hardly bond.", "r²SCAN inverts InGaSb₂'s bands, at least with spin–orbit coupling, so its shifts are those of its p and s levels at Γ, which were told apart once beforehand. Its edges are less sure for that.", "The joined cell has rearranged, moving an atom of O in ZnAl₂O₄ by 1.8 Å and an atom of Ga in InGaSb₂ by 1.2 Å, and another search could end elsewhere.", "The crystals have begun to react or mix, and the values include that. These atoms have lost at least half of their shortest bonds to their own crystal, and are bonded to the other: 1 O of ZnAl₂O₄ (from Zn to Ga)."]}, "run_times": ["structure search with the learned potential PET-MAD and D3 (256 atoms): 866 s on 16 vCPUs (AMD EPYC).", "r²SCAN+rVV10 potentials and edges of a bulk crystal in our DFT code, 2 runs (4 to 14 atoms): 4 to 7 s each on 16 vCPUs (AMD EPYC).", "HSE06 band edges of a bulk crystal in our DFT code, 2 runs (4 to 14 atoms): 6 to 9 s each on 16 vCPUs (AMD EPYC).", "r²SCAN+rVV10 relaxation of a slab in our DFT code, 7 runs (60 to 256 atoms): 70 to 2,991 s each on 16 vCPUs (AMD EPYC, Intel Xeon).", "r²SCAN+rVV10 single point of a slab in our DFT code, 5 runs (60 to 256 atoms): 50 to 467 s each on 16 vCPUs (AMD EPYC)."]}